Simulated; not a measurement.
{"material": "Pnma Sb₂S₃(100) on P4₂/mnm CoF₂(100)", "family": "junctions of semiconductors and insulators", "design": {"substrate": "CoF2", "film": "Sb2S3", "fit": 1}, "method": "One abrupt interface between two stoichiometric slabs in vacuum, at 0 K, with the film strained to the substrate. Indices are on the axes of each space group's standard setting. Each crystal was relaxed beforehand in r²SCAN+rVV10 in VASP. The learned potential PET-MAD ranked its faces and endings, and with D3 chose the arrangement, and but for magnetic metals and some other magnets set the film's thinning and inner displacements and each slab's far face, which DFT holds as they are. r²SCAN+rVV10 in our DFT code (PAW, 480 eV, dipole correction) relaxed up to 6 Å on each side of the interface, and the same atoms of each slab alone, for up to three pairs of endings. The values are those of the pair with the highest work of separation less the cost of its two cuts, which is the potential's less what the bare slabs gain in DFT. Band edges are those of the unstrained bulk crystals in HSE06, plus any spin–orbit shift from r²SCAN in VASP, lined up by the atoms' potentials in each slab's middle, and followed to the interface along any field there.", "check_against_measurements": {"summary": "The valence offsets were compared with published measurements on 103 pairs, whatever face was measured, and the conduction offsets on 40, many of them derived from measured gaps. They were 0.91 and 0.93 eV off (root mean square). Half of the valence offsets were within 0.38 eV, but 19 missed by over 1 eV, and the worst by 3.9 eV. Sorted afterwards, those with a face that is said to be made neutral by a partly filled plane, or with a warning of a field, did no better than predicting no change, and those with a gap of over 6 eV were about 1.2 eV off. The work and the dipole are unchecked. About a fifth of the library was added after this comparison: most of its magnets, ordered alloys and semimetals, every crystal of over 24 atoms, and those with Pr, Nd or a noble gas.", "properties": {"valence offset": {"bar": "missed, with a mean error in a change of 0.92 eV, against a bar of 0.35 and 1.76 for predicting no change", "least_change_taken_as_resolved": "0.95 eV"}, "conduction offset": {"bar": "missed, with a mean error in a change of 0.70 eV, against a bar of 0.35 and 1.42 for predicting no change", "least_change_taken_as_resolved": "0.95 eV"}}}, "warnings": ["HSE06 can miss a magnet's gap by over 1 eV. It makes those of iron(III)'s and chromium(III)'s oxides too wide, and those of manganese(II)'s compounds too narrow.", "Nothing tests how far the two crystals would react in time, or whether this interface could be grown. Other faces, endings or oxygen contents can give very different values."], "caution": "Some of these results are doubtful; see the notes after them.", "substrate": {"formula": "CoF2", "space_group": "P4_2/mnm", "lattice_lengths_A": [4.632, 4.632, 3.179], "face": "(100)", "cells_in_the_ending": 1, "outer_planes_before_relaxing": "F, Co at 0.9 Å, F at 1.8 Å, F at 2.3 Å", "on_the_relaxed_bare_face": "each element's outermost atom lies at a depth of 0.0 Å for F and 1.0 Å for Co", "space_group_note": "The group is that without the spins. The cell was relaxed in a magnetic order of lower symmetry.", "hse06_gap_eV": 4.97, "r2scan_rvv10_gap_without_spin_orbit_coupling_eV": 1.71, "spin_orbit_coupling_included": false, "bare_ionisation_energy_eV": 8.06, "bare_electron_affinity_eV": 3.1}, "film": {"formula": "Sb2S3", "space_group": "Pnma", "lattice_lengths_A": [11.443, 3.839, 11.22], "face": "(100)", "cells_in_the_ending": 1, "outer_planes_before_relaxing": "S, SbS at 0.8 Å, SbS at 1.9 Å, SbS at 2.8 Å", "on_the_relaxed_bare_face": "each element's outermost atom lies at a depth of 0.0 Å for S and 0.7 Å for Sb", "note": "The lattice lengths are the unstrained crystal's, and the bare levels the strained film's.", "hse06_gap_eV": 1.78, "r2scan_rvv10_gap_without_spin_orbit_coupling_eV": 1.47, "spin_orbit_coupling_included": true, "bare_ionisation_energy_eV": 5.82, "bare_electron_affinity_eV": 4.04}, "fit": "2 cells of Sb₂S₃(100) on 6 of CoF₂(100), with [010] along [01-2], in 88.3 Å² and 224 atoms; the film is strained by +3.1% and −0.5% in the plane and −1.0% along its normal", "values": {"valence_offset_eV": 1.0, "conduction_offset_eV": -2.19, "work_of_separation_J_per_m2": 0.36, "shortest_distance_across_A": 2.41, "interface_dipole_eV": -1.25, "alignment": "straddling (type I), with the lower conduction edge in Sb₂S₃ and the higher valence edge in Sb₂S₃"}, "standard_errors": {}, "definitions": {"valence_offset_eV": "The film's valence edge less the substrate's.", "conduction_offset_eV": "The film's conduction edge less the substrate's.", "work_of_separation_J_per_m2": "The energy to part the interface into two relaxed slabs, with the film still strained.", "shortest_distance_across_A": "The shortest distance between an atom of the substrate and one of the film.", "interface_dipole_eV": "How far joining raises the film's levels against the substrate's, from where a common vacuum level puts them."}, "search": ["the learned potential PET-MAD, with D3's dispersion, relaxed 32 placings, and has a work of separation of 0.35 J/m² for this one", "CoF₂ ends, before relaxing and in one cell of its face, in F, Co at 0.9 Å, F at 1.8 Å, F at 2.3 Å", "Sb₂S₃ ends, before relaxing and in one cell of its face, in S, SbS at 0.8 Å, SbS at 1.9 Å, SbS at 2.8 Å", "the potential has no spin, and was given Zn in place of Co"], "other_endings": [], "bonding": "shortest distance across 2.41 Å (S–Co, the film's atom first); contacts within 1.17 times their covalent radii and 0.7 Å of both atoms' shortest: S–Co 2.3 per nm² at 2.41–2.53 Å", "magnetism": ["bulk CoF₂ is antiferromagnetic, with 2.7 µB on Co, which came lowest from 7 collinear starts in VASP's r²SCAN before it was relaxed; longer and non-collinear orders weren't tried, and the real crystal's may differ", "in our DFT code's spheres, which differ from VASP's, its magnetic atoms nearest the interface have 2.5 to 2.6 µB on Co, against 2.5 µB on Co at the bare face; inside the slab they have 2.6 µB on Co", "CoF₂'s cells are counted as magnetic ones, and its slab's moments needn't cancel", "with spins started as in the bulk, the joined cell has 0.0 µB, and its parts 0.0"], "moments_of_the_structures_atoms_bohr_magnetons": [-0.09, -2.53, -0.01, 0.02, 2.58, 0.02, -0.02, -2.58, -0.02, 0.02, 2.58, 0.02, -0.02, -2.58, -0.02, 0.02, 2.58, 0.02, -0.02, -2.58, -0.02, 0.02, 2.57, 0.09, -0.09, -2.53, -0.01, 0.02, 2.58, 0.02, -0.02, -2.58, -0.02, 0.02, 2.58, 0.02, -0.02, -2.58, -0.02, 0.02, 2.58, 0.02, -0.03, -2.6, -0.02, 0.02, 2.54, 0.09, -0.09, -2.53, -0.01, 0.02, 2.58, 0.02, -0.02, -2.58, -0.02, 0.02, 2.58, 0.02, -0.02, -2.58, -0.02, 0.02, 2.58, 0.02, -0.02, -2.58, -0.02, 0.01, 2.53, 0.09, -0.09, -2.53, -0.01, 0.02, 2.58, 0.02, -0.02, -2.58, -0.02, 0.02, 2.58, 0.02, -0.02, -2.58, -0.02, 0.02, 2.58, 0.02, -0.02, -2.58, -0.02, 0.02, 2.53, 0.07, -0.09, -2.53, -0.01, 0.02, 2.58, 0.02, -0.02, -2.58, -0.02, 0.02, 2.58, 0.02, -0.02, -2.58, -0.02, 0.02, 2.58, 0.02, -0.02, -2.59, -0.02, 0.02, 2.54, 0.09, -0.09, -2.53, -0.01, 0.02, 2.58, 0.02, -0.02, -2.58, -0.02, 0.02, 2.58, 0.02, -0.02, -2.58, -0.02, 0.02, 2.58, 0.02, -0.02, -2.58, -0.03, 0.01, 2.52, 0.08, 0.0, 0.0, 0.0, 0.0, 0.0, -0.0, 0.0, 0.0, 0.0, 0.0, 0.0, 0.0, 0.0, 0.0, -0.0, 0.0, 0.0, 0.0, 0.0, 0.0, 0.0, 0.0, 0.0, 0.0, 0.0, 0.0, 0.0, 0.0, 0.0, 0.0, 0.0, 0.0, 0.01, 0.01, -0.0, 0.0, 0.0, 0.01, 0.0, 0.03, 0.0, -0.0, -0.0, 0.0, 0.0, 0.0, -0.0, -0.0, -0.0, 0.0, 0.0, 0.0, 0.0, 0.0, 0.0, 0.0, 0.0, 0.0, 0.0, 0.0, 0.0, 0.0, 0.0, 0.0, 0.0, 0.0, 0.0, 0.0, 0.0, 0.0, 0.0, 0.0, 0.01, 0.01, -0.0, 0.01, 0.0, 0.0, -0.0, 0.03], "structure": {"cell_A": [[6.358, 4.632, 0.0], [-6.358, 9.263, 0.0], [0.0, 0.0, 56.0]], "symbols": "F Co F F Co F F Co F F Co F F Co F F Co F F Co F F Co F F Co F F Co F F Co F F Co F F Co F F Co F F Co F F Co F F Co F F Co F F Co F F Co F F Co F F Co F F Co F F Co F F Co F F Co F F Co F F Co F F Co F F Co F F Co F F Co F F Co F F Co F F Co F F Co F F Co F F Co F F Co F F Co F F Co F F Co F F Co F F Co F F Co F F Co F F Co F F Co F S Sb S S Sb Sb S S Sb S S Sb S S Sb Sb S S Sb S S Sb S S Sb Sb S S Sb S S Sb S S Sb Sb S S Sb S S Sb S S Sb Sb S S Sb S S Sb S S Sb Sb S S Sb S S Sb S S Sb Sb S S Sb S S Sb S S Sb Sb S S Sb S", "substrate_atoms": 144, "positions_from_the_learned_potential_A": [[-3.18, 6.33, 7.31], [-1.59, 6.9, 8.26], [-3.18, 7.96, 9.14], [-1.59, 5.59, 9.76], [-3.18, 9.27, 10.64], [-1.59, 8.34, 11.54], [-3.18, 6.02, 12.08], [-1.59, 6.95, 12.98], [-3.18, 7.86, 13.89], [-1.59, 5.54, 14.39], [-3.18, 9.26, 15.3], [-1.59, 8.35, 16.21], [-3.18, 6.04, 16.7], [-1.59, 6.95, 17.61], [-3.18, 7.86, 18.52], [-1.59, 5.54, 19.02], [-3.18, 9.26, 19.93], [-1.59, 8.35, 20.83], [-3.19, 5.97, 21.44], [-1.58, 6.99, 22.25], [-3.25, 7.9, 23.07], [-1.5, 5.67, 23.74], [-3.09, 4.72, 24.52], [-1.72, 8.12, 25.22], [-3.18, 10.96, 7.31], [-1.59, 11.54, 8.26], [3.18, 3.33, 9.14], [-1.59, 10.23, 9.76], [3.18, 4.63, 10.64], [4.77, 3.7, 11.54], [-3.18, 10.66, 12.08], [-1.59, 11.58, 12.98], [3.18, 3.23, 13.89], [-1.59, 10.17, 14.39], [3.18, 4.63, 15.3], [4.77, 3.72, 16.21], [-3.18, 10.67, 16.7], [-1.59, 11.58, 17.61], [3.18, 3.23, 18.52], [-1.59, 10.17, 19.02], [3.18, 4.63, 19.93], [4.76, 3.71, 20.89], [-3.16, 10.62, 21.43], [-1.61, 11.57, 22.33], [3.17, 3.26, 23.25], [-1.63, 10.3, 23.94], [-3.24, 9.17, 24.61], [4.71, 4.2, 25.71], [-0.0, 1.7, 7.31], [1.59, 2.27, 8.26], [-0.0, 3.33, 9.14], [-4.77, 10.23, 9.76], [-0.0, 4.63, 10.64], [1.59, 3.7, 11.54], [0.0, 1.39, 12.08], [1.59, 2.32, 12.98], [-0.0, 3.23, 13.89], [-4.77, 10.17, 14.39], [-0.0, 4.63, 15.3], [1.59, 3.72, 16.21], [0.0, 1.41, 16.7], [1.59, 2.32, 17.61], [-0.0, 3.23, 18.52], [-4.77, 10.17, 19.02], [-0.0, 4.63, 19.93], [1.6, 3.71, 20.86], [0.01, 1.38, 21.38], [1.6, 2.31, 22.26], [0.02, 3.25, 23.18], [-4.8, 10.29, 23.79], [6.31, 4.62, 24.62], [1.59, 4.21, 25.75], [-0.0, 6.33, 7.31], [1.59, 6.9, 8.26], [-0.0, 7.96, 9.14], [1.59, 5.59, 9.76], [-0.0, 9.27, 10.64], [1.59, 8.34, 11.54], [0.0, 6.02, 12.08], [1.59, 6.95, 12.98], [-0.0, 7.86, 13.89], [1.59, 5.54, 14.39], [-0.0, 9.26, 15.3], [1.59, 8.35, 16.21], [0.0, 6.04, 16.7], [1.59, 6.95, 17.61], [-0.0, 7.86, 18.52], [1.59, 5.54, 19.02], [-0.0, 9.26, 19.93], [1.59, 8.35, 20.83], [0.01, 6.03, 21.39], [1.61, 6.99, 22.25], [0.03, 7.95, 23.13], [1.62, 5.64, 23.73], [0.07, 4.61, 24.58], [1.88, 8.19, 25.33], [-0.0, 10.96, 7.31], [1.59, 11.54, 8.26], [-0.0, 12.6, 9.14], [1.59, 10.23, 9.76], [-0.0, 0.0, 10.64], [-4.77, 8.34, 11.54], [0.0, 10.66, 12.08], [-4.77, 6.95, 12.98], [0.0, 12.49, 13.89], [1.59, 10.17, 14.39], [0.0, 0.0, 15.3], [-4.77, 8.35, 16.21], [-0.0, 10.67, 16.7], [-4.77, 6.95, 17.61], [0.0, 12.49, 18.52], [1.59, 10.17, 19.02], [0.0, 0.0, 19.93], [-4.78, 8.32, 20.84], [-0.03, 10.61, 21.44], [1.55, 11.54, 22.27], [-0.03, 12.51, 23.2], [1.53, 10.27, 23.9], [-0.04, 9.14, 24.71], [-4.84, 8.64, 25.59], [3.18, 6.33, 7.31], [4.77, 6.9, 8.26], [3.18, 7.96, 9.14], [4.77, 5.59, 9.76], [-3.18, 4.63, 10.64], [-1.59, 3.7, 11.54], [3.18, 6.02, 12.08], [4.77, 6.95, 12.98], [3.18, 7.86, 13.89], [4.77, 5.54, 14.39], [3.18, 9.26, 15.3], [-1.59, 3.72, 16.21], [3.18, 6.04, 16.7], [4.77, 6.95, 17.61], [3.18, 7.86, 18.52], [4.77, 5.54, 19.02], [-3.18, 4.63, 19.93], [-1.57, 3.71, 20.82], [3.18, 6.02, 21.38], [-1.58, 2.32, 22.22], [3.24, 7.98, 23.07], [4.76, 5.66, 23.74], [3.17, 4.66, 24.64], [-1.5, 4.02, 25.61], [1.57, 3.01, 48.69], [-5.43, 9.79, 48.04], [-1.64, 4.18, 47.95], [-2.76, 9.42, 46.93], [0.59, 4.46, 46.77], [-3.13, 6.46, 46.08], [0.41, 1.22, 45.77], [-0.76, 6.55, 45.07], [-3.34, 10.26, 44.7], [-3.93, 7.66, 44.05], [0.81, 4.22, 43.05], [-1.78, 4.46, 42.41], [0.79, 0.81, 42.11], [-1.21, 7.07, 41.32], [1.66, 2.95, 41.04], [-4.08, 7.8, 40.41], [-1.21, 3.67, 40.15], [-3.22, 9.96, 39.34], [-0.63, 6.29, 39.05], [-3.23, 6.51, 38.41], [1.53, 3.05, 37.38], [-5.4, 9.76, 36.75], [-1.63, 4.14, 36.45], [-2.8, 9.46, 35.64], [0.68, 4.32, 35.37], [-3.11, 6.42, 34.75], [0.38, 1.28, 34.48], [-0.79, 6.58, 33.68], [-3.38, 10.25, 33.38], [-3.96, 7.7, 32.74], [0.8, 4.07, 31.79], [-1.7, 4.44, 31.1], [-5.52, 9.86, 30.72], [-1.12, 7.06, 29.89], [1.65, 3.25, 29.65], [-4.28, 8.17, 29.2], [-1.11, 3.75, 28.78], [-3.18, 9.99, 27.85], [-0.83, 6.1, 27.65], [-3.26, 6.25, 26.98], [4.75, 5.33, 48.69], [-2.25, 12.1, 48.04], [1.54, 6.49, 47.95], [0.42, 11.74, 46.93], [3.76, 6.78, 46.77], [0.05, 8.78, 46.08], [3.59, 3.53, 45.77], [2.42, 8.87, 45.07], [-0.16, 12.57, 44.7], [-0.75, 9.98, 44.05], [3.99, 6.53, 43.05], [1.4, 6.78, 42.41], [3.97, 3.12, 42.11], [1.97, 9.39, 41.32], [4.83, 5.26, 41.04], [-0.9, 10.11, 40.41], [1.97, 5.99, 40.15], [-0.04, 12.27, 39.34], [2.55, 8.61, 39.05], [-0.05, 8.83, 38.41], [4.71, 5.36, 37.38], [-2.22, 12.08, 36.75], [1.55, 6.45, 36.45], [0.38, 11.77, 35.64], [3.86, 6.63, 35.37], [0.07, 8.74, 34.75], [3.56, 3.59, 34.48], [2.39, 8.89, 33.68], [-0.2, 12.57, 33.38], [-0.78, 10.01, 32.74], [4.11, 6.57, 31.63], [1.44, 6.89, 30.99], [3.99, 3.19, 30.76], [1.98, 9.25, 30.06], [4.91, 5.2, 29.6], [-0.99, 10.28, 29.1], [2.03, 5.72, 28.88], [-0.07, 12.37, 27.98], [2.43, 8.58, 27.67], [0.02, 9.02, 27.17]], "relaxed_positions_A": [[-3.18, 6.33, 7.31], [-1.59, 6.9, 8.26], [-3.18, 7.96, 9.14], [-1.59, 5.59, 9.76], [-3.18, 9.27, 10.64], [-1.59, 8.34, 11.54], [-3.18, 6.02, 12.08], [-1.59, 6.95, 12.98], [-3.18, 7.86, 13.89], [-1.59, 5.54, 14.39], [-3.18, 9.26, 15.3], [-1.59, 8.35, 16.21], [-3.18, 6.04, 16.7], [-1.59, 6.95, 17.61], [-3.18, 7.86, 18.52], [-1.59, 5.54, 19.02], [-3.18, 9.26, 19.93], [-1.6, 8.33, 20.79], [-3.19, 5.99, 21.39], [-1.6, 6.98, 22.25], [-3.25, 7.96, 23.01], [-1.5, 5.61, 23.69], [-3.12, 4.71, 24.55], [-1.7, 8.03, 25.08], [-3.18, 10.96, 7.31], [-1.59, 11.54, 8.26], [3.18, 3.33, 9.14], [-1.59, 10.23, 9.76], [3.18, 4.63, 10.64], [4.77, 3.7, 11.54], [-3.18, 10.66, 12.08], [-1.59, 11.58, 12.98], [3.18, 3.23, 13.89], [-1.59, 10.17, 14.39], [3.18, 4.63, 15.3], [4.77, 3.72, 16.21], [-3.18, 10.67, 16.7], [-1.59, 11.58, 17.61], [3.18, 3.23, 18.52], [-1.59, 10.17, 19.02], [3.18, 4.63, 19.93], [4.76, 3.68, 20.84], [-3.17, 10.62, 21.4], [-1.61, 11.56, 22.31], [3.18, 3.27, 23.18], [-1.61, 10.29, 23.92], [-3.22, 9.17, 24.62], [4.7, 4.17, 25.65], [-0.0, 1.7, 7.31], [1.59, 2.27, 8.26], [-0.0, 3.33, 9.14], [-4.77, 10.23, 9.76], [-0.0, 4.63, 10.64], [1.59, 3.7, 11.54], [0.0, 1.39, 12.08], [1.59, 2.32, 12.98], [0.0, 3.23, 13.89], [-4.77, 10.17, 14.39], [0.0, 4.63, 15.3], [1.59, 3.72, 16.21], [0.0, 1.41, 16.7], [1.59, 2.32, 17.61], [0.0, 3.23, 18.52], [-4.77, 10.17, 19.02], [0.0, 4.63, 19.93], [1.6, 3.69, 20.82], [0.02, 1.38, 21.36], [1.6, 2.31, 22.25], [0.03, 3.28, 23.1], [-4.79, 10.31, 23.81], [6.31, 4.62, 24.59], [1.59, 4.09, 25.67], [-0.0, 6.33, 7.31], [1.59, 6.9, 8.26], [-0.0, 7.96, 9.14], [1.59, 5.59, 9.76], [-0.0, 9.27, 10.64], [1.59, 8.34, 11.54], [0.0, 6.02, 12.08], [1.59, 6.95, 12.98], [0.0, 7.86, 13.89], [1.59, 5.54, 14.39], [0.0, 9.26, 15.3], [1.59, 8.35, 16.21], [0.0, 6.04, 16.7], [1.59, 6.95, 17.61], [0.0, 7.86, 18.52], [1.59, 5.54, 19.02], [0.0, 9.26, 19.93], [1.59, 8.35, 20.8], [0.01, 6.02, 21.36], [1.61, 6.99, 22.24], [0.01, 7.97, 23.04], [1.6, 5.6, 23.67], [0.05, 4.59, 24.58], [1.77, 8.1, 25.14], [-0.0, 10.96, 7.31], [1.59, 11.54, 8.26], [-0.0, 12.6, 9.14], [1.59, 10.23, 9.76], [-0.0, 0.0, 10.64], [-4.77, 8.34, 11.54], [0.0, 10.66, 12.08], [-4.77, 6.95, 12.98], [0.0, 12.49, 13.89], [1.59, 10.17, 14.39], [0.0, 0.0, 15.3], [-4.77, 8.35, 16.21], [0.0, 10.67, 16.7], [-4.77, 6.95, 17.61], [0.0, 12.49, 18.52], [1.59, 10.17, 19.02], [0.0, 0.0, 19.93], [-4.78, 8.31, 20.8], [-0.03, 10.62, 21.41], [1.56, 11.56, 22.25], [-0.03, 12.54, 23.13], [1.52, 10.26, 23.81], [-0.02, 9.13, 24.66], [-4.85, 8.51, 25.48], [3.18, 6.33, 7.31], [4.77, 6.9, 8.26], [3.18, 7.96, 9.14], [4.77, 5.59, 9.76], [-3.18, 4.63, 10.64], [-1.59, 3.7, 11.54], [3.18, 6.02, 12.08], [4.77, 6.95, 12.98], [3.18, 7.86, 13.89], [4.77, 5.54, 14.39], [3.18, 9.26, 15.3], [-1.59, 3.72, 16.21], [3.18, 6.04, 16.7], [4.77, 6.95, 17.61], [3.18, 7.86, 18.52], [4.77, 5.54, 19.02], [-3.18, 4.63, 19.93], [-1.57, 3.7, 20.78], [3.17, 6.03, 21.35], [-1.58, 2.34, 22.21], [3.24, 8.01, 23.01], [4.75, 5.63, 23.68], [3.15, 4.66, 24.6], [-1.51, 3.79, 25.45], [1.56, 2.83, 48.54], [-5.43, 9.61, 47.88], [-1.64, 4.0, 47.79], [-2.76, 9.24, 46.78], [0.58, 4.28, 46.62], [-3.13, 6.28, 45.93], [0.41, 1.03, 45.61], [-0.76, 6.37, 44.91], [-3.35, 10.08, 44.55], [-3.93, 7.48, 43.89], [0.81, 4.04, 42.89], [-1.78, 4.28, 42.26], [0.78, 0.63, 41.96], [-1.21, 6.89, 41.16], [1.65, 2.77, 40.88], [-4.08, 7.62, 40.26], [-1.21, 3.49, 40.0], [-3.22, 9.77, 39.19], [-0.63, 6.11, 38.9], [-3.23, 6.33, 38.26], [1.53, 2.87, 37.23], [-5.4, 9.58, 36.59], [-1.63, 3.96, 36.3], [-2.81, 9.28, 35.49], [0.68, 4.14, 35.22], [-3.11, 6.24, 34.59], [0.38, 1.1, 34.33], [-0.79, 6.39, 33.52], [-3.39, 10.07, 33.23], [-3.96, 7.52, 32.59], [0.83, 3.99, 31.64], [-1.64, 4.49, 30.93], [-5.51, 9.76, 30.55], [-1.14, 6.89, 29.71], [1.65, 3.15, 29.5], [-4.31, 8.11, 29.0], [-1.11, 3.64, 28.64], [-3.2, 9.93, 27.59], [-0.81, 5.95, 27.47], [-3.24, 6.06, 26.69], [4.74, 5.14, 48.54], [-2.25, 11.92, 47.88], [1.54, 6.31, 47.79], [0.42, 11.56, 46.78], [3.76, 6.6, 46.62], [0.05, 8.6, 45.93], [3.59, 3.35, 45.61], [2.42, 8.69, 44.91], [-0.17, 12.39, 44.55], [-0.75, 9.8, 43.89], [3.98, 6.35, 42.89], [1.39, 6.6, 42.26], [3.96, 2.94, 41.96], [1.97, 9.21, 41.16], [4.83, 5.08, 40.88], [-0.9, 9.93, 40.26], [1.97, 5.81, 40.0], [-0.04, 12.09, 39.19], [2.55, 8.43, 38.9], [-0.06, 8.65, 38.26], [4.71, 5.18, 37.23], [-2.22, 11.89, 36.59], [1.55, 6.27, 36.3], [0.37, 11.59, 35.49], [3.86, 6.45, 35.22], [0.06, 8.55, 34.59], [3.56, 3.41, 34.33], [2.39, 8.71, 33.52], [-0.21, 12.39, 33.23], [-0.79, 9.83, 32.59], [4.14, 6.47, 31.48], [1.59, 6.79, 30.9], [4.0, 3.06, 30.57], [2.01, 9.15, 29.9], [4.87, 5.12, 29.46], [-1.03, 10.19, 28.93], [2.04, 5.62, 28.74], [-0.08, 12.24, 27.79], [2.4, 8.44, 27.53], [-0.01, 8.87, 27.05]], "largest_force_eV_per_A": 0.063}, "notes_on_the_results": {"warnings": ["CoF₂'s d shells can be filled in several ways of nearly equal energy, and no lower one was sought, in the bulk or in a slab. Its gap and the work are less sure for that."]}, "run_times": ["structure search with the learned potential PET-MAD and D3 (224 atoms): 672 s on 16 vCPUs (AMD EPYC).", "r²SCAN+rVV10 potentials and edges of a bulk crystal in our DFT code, 2 runs (6 to 20 atoms): 6 s each on 16 vCPUs (AMD EPYC).", "HSE06 band edges of a bulk crystal in our DFT code, 2 runs (6 to 20 atoms): 8 to 18 s each on 16 vCPUs (AMD EPYC).", "r²SCAN+rVV10 relaxation of a slab in our DFT code, 5 runs (80 to 224 atoms): 55 to 4,225 s each on 16 vCPUs (AMD EPYC).", "r²SCAN+rVV10 single point of a slab in our DFT code (224 atoms): 788 s on 60 vCPUs (Intel Xeon).", "r²SCAN+rVV10 single point of a slab in our DFT code, 2 runs (80 to 144 atoms): 48 to 364 s each on 16 vCPUs (AMD EPYC)."]}